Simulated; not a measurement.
{"material": "P2₁/m HfTe₃(10-1) on R-3m AgScO₂(01-12)", "family": "metals on semiconductors and insulators", "design": {"substrate": "AgScO2", "film": "HfTe3", "fit": 1}, "method": "One abrupt interface between two stoichiometric slabs in vacuum, at 0 K, with the film strained to the substrate. Indices are on the axes of each space group's standard setting. Each crystal was relaxed beforehand in r²SCAN+rVV10 in VASP. The learned potential PET-MAD ranked its faces and endings, and with D3 chose the arrangement, and but for magnetic metals and some other magnets set the film's thinning and inner displacements and each slab's far face, which DFT holds as they are. r²SCAN+rVV10 in our DFT code (PAW, 480 eV, dipole correction) relaxed up to 6 Å on each side of the interface, and the same atoms of each slab alone, for up to three pairs of endings. The values are those of the pair with the highest work of separation less the cost of its two cuts, which is the potential's less what the bare slabs gain in DFT. Band edges are those of the unstrained bulk crystals in HSE06, plus any spin–orbit shift from r²SCAN in VASP, lined up by the atoms' potentials in each slab's middle, and followed to the interface along any field there.", "check_against_measurements": {"summary": "The barriers were compared with published measurements on 249 pairs, whatever face was measured and with a pair's two barriers related by its measured gap, and were 0.45 eV off for electrons and 0.53 for holes (root mean square), with the largest misses on wide gaps. Their differences between two substrates under one metal beat predicting none, though for electrons only narrowly without the gaps of over 5 eV, but those between two metals on one substrate didn't: they were 0.44 eV off against 0.38, though 70% of those measured at 0.2 eV or more had the right sign. The works were compared with those of 62 pairs, mostly from liquid drops on ceramics or glass and then raised by 28% (the median by which the solid metals' calculated surface energies exceed their liquids' measured surface tensions), and were 0.76 J/m² too high on average, most of all on nitrides, SiC and diamond, and their differences were worse than predicting none (1.04 against 0.54 J/m²). The dipole is unchecked. Where two metals' barriers were calculated to differ by 0.65 eV or more, the measured difference was typically a third of that, so a ranking of metals is the calculation's, and may not hold in real contacts. The 25 electron barriers that were calculated at 0.6 eV or less, with 1.5 eV or more for holes, were 0.5 eV too low on average. About a fifth of the library was added after this comparison: most of its magnets, ordered alloys and semimetals, every crystal of over 24 atoms, and those with Pr, Nd or a noble gas. Eleven electron barriers with those metals, seven of them Cr's, were then 0.77 eV off, or 0.43 without Cr on BN, which was 2.2 eV too low. Three more were stopped unfinished.", "properties": {"electron barrier": {"bar": "missed, with an error in a change of substrate of 0.63 eV, against a bar of 0.40 and 1.31 for predicting no change", "least_change_taken_as_resolved": "0.65 eV"}, "hole barrier": {"bar": "missed, with an error in a change of substrate of 0.80 eV, against a bar of 0.40 and 1.71 for predicting no change", "least_change_taken_as_resolved": "0.8 eV"}}, "failed": {"a barrier's change between two metals on one substrate": "an error of 0.44 eV, against a bar of 0.40 and 0.38 for predicting no change", "work of separation": "an error in a change of 1.04 J/m², against a bar of 0.45 and 0.54 for predicting no change"}}, "known_limit": "Against measurements of liquid metals on crystals with a gap, this method's works of separation did worse than predicting no change. They are those of ideal, clean faces, and can be many times the measured ones, above all on diamond, SiC and nitrides. Our DFT code often warns that a k-mesh, which is shifted off Γ, lacks the crystal's symmetry. For 107 bulk crystals with that warning, the HSE06 gaps were within 0.1 eV of VASP's. Its effect on the slabs is untested.", "warnings": ["Nothing tests how far the two crystals would react in time, or whether this interface could be grown. Other faces, endings or oxygen contents can give very different values."], "caution": "Some of these results are doubtful; see the notes after them.", "substrate": {"formula": "AgScO2", "space_group": "R-3m", "lattice_lengths_A": [3.199, 3.199, 18.572], "face": "(01-12)", "cells_in_the_ending": 1, "outer_planes_before_relaxing": "O, AgSc at 0.6 Å, O at 1.2 Å, O at 2.7 Å", "on_the_relaxed_bare_face": "each element's outermost atom lies at a depth of 0.0 Å for O, 0.6 Å for Sc and 0.6 Å for Ag", "hse06_gap_eV": 3.52, "r2scan_rvv10_gap_without_spin_orbit_coupling_eV": 2.52, "spin_orbit_coupling_included": true, "bare_ionisation_energy_eV": 6.1, "bare_electron_affinity_eV": 2.58}, "film": {"formula": "HfTe3", "space_group": "P2_1/m", "lattice_lengths_A": [5.902, 3.93, 10.174], "face": "(10-1)", "cells_in_the_ending": 1, "outer_planes_before_relaxing": "Te₃, Hf at 0.9 Å, Hf at 2.2 Å, Te₃ at 2.9 Å", "on_the_relaxed_bare_face": "each element's outermost atom lies at a depth of 0.0 Å for Te and 1.1 Å for Hf", "note": "The lattice lengths are the unstrained crystal's, and the bare levels the strained film's.", "bare_work_function_eV": 4.71}, "fit": "3 cells of HfTe₃(10-1) on 6 of AgScO₂(01-12), with [010] along [6-2-4-1], in 124.0 Å² and 240 atoms; the film is strained by +0.0% and −4.6% in the plane and +1.4% along its normal", "values": {"electron_barrier_eV": 1.66, "hole_barrier_eV": 1.86, "work_of_separation_J_per_m2": 0.58, "shortest_distance_across_A": 2.07, "interface_dipole_eV": 0.47}, "standard_errors": {}, "definitions": {"electron_barrier_eV": "The substrate's conduction edge less the Fermi level.", "hole_barrier_eV": "The Fermi level less the substrate's valence edge.", "work_of_separation_J_per_m2": "The energy to part the interface into two relaxed slabs, with the film still strained.", "shortest_distance_across_A": "The shortest distance between an atom of the substrate and one of the film.", "interface_dipole_eV": "How far joining raises the film's levels against the substrate's, from where a common vacuum level puts them."}, "search": ["the learned potential PET-MAD, with D3's dispersion, relaxed 32 placings of 2 pairs of endings, and has a work of separation of 0.66 J/m² for this one", "AgScO₂ ends, before relaxing and in one cell of its face, in O, AgSc at 0.6 Å, O at 1.2 Å, O at 2.7 Å", "HfTe₃ ends, before relaxing and in one cell of its face, in Te₃, Hf at 0.9 Å, Hf at 2.2 Å, Te₃ at 2.9 Å"], "other_endings": ["in the same DFT with HfTe₃ ending in Te, Hf at 2.0 Å, Te₂ at 2.7 Å (the cut goes through a plane of Te₃, and leaves it partly filled, with Te), which ranks 0.33 J/m² behind: electron barrier 1.97 eV, hole barrier 1.55 eV, dipole +0.07 eV and work of separation 0.30 J/m², with a bare work function of 4.61 eV for HfTe₃ and Te–O nearest across (its joined cell's furthest atom, of Te, moved 1.89 Å; less sure, for a rearranged joined cell)"], "bonding": "shortest distance across 2.07 Å (Hf–O, the film's atom first); contacts within 1.17 times their covalent radii and 0.7 Å of both atoms' shortest: Hf–O 1.6 per nm² at 2.07–2.11 Å, Te–Ag 0.8 per nm² at 3.01 Å, Te–Sc 4.0 per nm² at 3.03–3.58 Å", "structure": {"cell_A": [[9.598, 6.46, 0.0], [-9.598, 6.46, 0.0], [0.0, 0.0, 48.0]], "symbols": "O Ag Sc O O Ag Sc O O Ag Sc O O Ag Sc O O Ag Sc O O Ag Sc O O Ag Sc O O Ag Sc O O Ag Sc O O Ag Sc O O Ag Sc O O Ag Sc O O Ag Sc O O Ag Sc O O Ag Sc O O Ag Sc O O Ag Sc O O Ag Sc O O Ag Sc O O Ag Sc O O Ag Sc O O Ag Sc O O Ag Sc O O Ag Sc O O Ag Sc O O Ag Sc O O Ag Sc O O Ag Sc O O Ag Sc O O Ag Sc O O Ag Sc O O Ag Sc O O Ag Sc O O Ag Sc O O Ag Sc O O Ag Sc O O Ag Sc O O Ag Sc O O Ag Sc O O Ag Sc O O Ag Sc O O Ag Sc O Te Te Te Hf Hf Te Te Te Te Te Te Hf Hf Te Te Te Te Te Te Hf Hf Te Te Te Te Te Te Hf Hf Te Te Te Te Te Te Hf Hf Te Te Te Te Te Te Hf Hf Te Te Te Te Te Te Hf Hf Te Te Te Te Te Te Hf Hf Te Te Te Te Te Te Hf Hf Te Te Te", "substrate_atoms": 168, "positions_from_the_learned_potential_A": [[-3.2, 10.08, 7.4], [-3.2, 8.11, 7.98], [4.8, 4.68, 7.99], [6.4, 6.08, 8.42], [4.8, 4.47, 10.0], [-4.8, 8.95, 10.58], [6.4, 5.76, 10.51], [-4.8, 6.96, 11.12], [6.4, 5.27, 12.58], [-3.2, 9.75, 13.17], [-4.8, 6.52, 13.17], [-3.2, 7.77, 13.76], [4.8, 6.06, 15.23], [4.8, 4.08, 15.82], [-3.2, 7.31, 15.82], [-4.8, 8.56, 16.41], [-6.4, 6.86, 17.89], [6.4, 4.88, 18.48], [-4.8, 8.11, 18.48], [-3.2, 9.36, 19.07], [-4.78, 7.69, 20.54], [4.81, 5.71, 21.1], [-3.19, 8.93, 21.14], [4.76, 3.73, 21.71], [-6.33, 8.47, 23.2], [-6.38, 6.47, 23.76], [4.8, 3.44, 23.71], [6.34, 4.59, 24.2], [-0.0, 10.08, 7.4], [-0.0, 8.11, 7.98], [-1.6, 11.14, 7.99], [0.0, 12.54, 8.42], [-1.6, 10.93, 10.0], [-1.6, 8.95, 10.58], [-0.0, 12.22, 10.51], [-1.6, 6.96, 11.12], [-0.0, 11.73, 12.58], [-0.0, 9.75, 13.17], [-1.6, 6.52, 13.17], [-0.0, 7.77, 13.76], [8.0, 6.06, 15.23], [-1.6, 10.54, 15.82], [-0.0, 7.31, 15.82], [-1.6, 8.56, 16.41], [-3.2, 6.86, 17.89], [-0.0, 11.34, 18.48], [-1.6, 8.11, 18.48], [-0.0, 9.36, 19.07], [-1.62, 7.7, 20.55], [8.0, 5.69, 21.08], [0.0, 8.9, 21.14], [-1.6, 10.18, 21.69], [-3.24, 8.61, 23.26], [-3.2, 6.62, 23.74], [-1.6, 9.94, 23.73], [0.03, 10.95, 24.27], [3.2, 3.62, 7.4], [-6.4, 8.11, 7.98], [1.6, 4.68, 7.99], [3.2, 6.08, 8.42], [1.6, 4.47, 10.0], [1.6, 2.49, 10.58], [3.2, 5.76, 10.51], [-8.0, 6.96, 11.12], [3.2, 5.27, 12.58], [3.2, 3.29, 13.17], [-8.0, 6.52, 13.17], [-6.4, 7.77, 13.76], [1.6, 6.06, 15.23], [1.6, 4.08, 15.82], [-6.4, 7.31, 15.82], [1.6, 2.1, 16.41], [0.0, 0.4, 17.89], [3.2, 4.88, 18.48], [1.6, 1.65, 18.48], [3.2, 2.9, 19.07], [1.6, 1.2, 20.54], [1.59, 5.65, 21.09], [3.22, 2.42, 21.09], [1.6, 3.65, 21.69], [-0.1, 2.02, 23.15], [-0.01, 0.03, 23.81], [1.58, 3.03, 23.61], [2.94, 4.49, 24.38], [3.2, 10.08, 7.4], [3.2, 8.11, 7.98], [1.6, 11.14, 7.99], [-6.4, 6.08, 8.42], [1.6, 10.93, 10.0], [1.6, 8.95, 10.58], [-6.4, 5.76, 10.51], [1.6, 6.96, 11.12], [-6.4, 5.27, 12.58], [3.2, 9.75, 13.17], [1.6, 6.52, 13.17], [3.2, 7.77, 13.76], [-8.0, 6.06, 15.23], [1.6, 10.54, 15.82], [3.2, 7.31, 15.82], [1.6, 8.56, 16.41], [0.0, 6.86, 17.89], [-6.4, 4.88, 18.48], [1.6, 8.11, 18.48], [3.2, 9.36, 19.07], [1.59, 7.66, 20.55], [-8.0, 5.66, 21.12], [3.2, 8.9, 21.13], [1.6, 10.14, 21.72], [-0.06, 8.52, 23.21], [-0.0, 6.49, 23.67], [1.6, 9.78, 23.76], [-6.42, 4.48, 24.32], [-3.2, 3.62, 7.4], [6.4, 8.11, 7.98], [-4.8, 4.68, 7.99], [-3.2, 6.08, 8.42], [-4.8, 4.47, 10.0], [4.8, 8.95, 10.58], [-3.2, 5.76, 10.51], [4.8, 6.96, 11.12], [-3.2, 5.27, 12.58], [-3.2, 3.29, 13.17], [4.8, 6.52, 13.17], [6.4, 7.77, 13.76], [-4.8, 6.06, 15.23], [-4.8, 4.08, 15.82], [6.4, 7.31, 15.82], [4.8, 8.56, 16.41], [3.2, 6.86, 17.89], [-3.2, 4.88, 18.48], [4.8, 8.11, 18.48], [-3.2, 2.9, 19.07], [4.82, 7.68, 20.55], [-4.8, 5.7, 21.07], [-3.21, 2.47, 21.13], [-4.8, 3.72, 21.66], [3.28, 8.52, 23.17], [3.18, 6.47, 23.56], [-4.79, 3.47, 23.71], [-3.15, 4.63, 24.06], [-0.0, 3.62, 7.4], [-0.0, 1.65, 7.98], [-1.6, 4.68, 7.99], [0.0, 6.08, 8.42], [-1.6, 4.47, 10.0], [-1.6, 2.49, 10.58], [-0.0, 5.76, 10.51], [8.0, 6.96, 11.12], [-0.0, 5.27, 12.58], [-0.0, 3.29, 13.17], [8.0, 6.52, 13.17], [-0.0, 1.31, 13.76], [-1.6, 6.06, 15.23], [-1.6, 4.08, 15.82], [-0.0, 0.85, 15.82], [-1.6, 2.1, 16.41], [6.4, 6.86, 17.89], [-0.0, 4.88, 18.48], [-1.6, 1.65, 18.48], [-0.0, 2.9, 19.07], [-1.62, 1.22, 20.53], [-1.6, 5.71, 21.09], [-0.02, 2.41, 21.08], [-1.56, 3.74, 21.68], [-3.15, 2.15, 23.24], [6.43, 6.6, 23.75], [-1.6, 3.48, 23.68], [0.28, 4.52, 24.39], [-5.57, 8.04, 40.6], [-5.46, 4.5, 40.32], [-1.33, 2.55, 40.6], [7.76, 6.36, 39.54], [-4.36, 6.36, 38.34], [-4.76, 3.53, 37.79], [-0.96, 2.02, 37.77], [-7.07, 6.9, 37.37], [-4.28, 6.28, 35.22], [5.57, 9.12, 34.91], [-0.21, 1.01, 34.96], [-7.02, 6.83, 34.31], [-2.97, 4.53, 32.94], [6.22, 8.19, 32.31], [-5.96, 8.71, 32.34], [-5.71, 5.09, 32.04], [-2.89, 4.45, 29.89], [6.93, 7.15, 29.6], [-5.26, 7.85, 29.39], [-5.59, 5.01, 28.89], [-1.53, 2.75, 27.84], [7.38, 6.73, 26.54], [-4.47, 6.85, 26.86], [-4.27, 3.26, 26.8], [0.83, 12.35, 40.6], [0.94, 8.81, 40.32], [5.07, 6.86, 40.6], [4.56, 4.2, 39.54], [2.03, 10.66, 38.34], [1.64, 7.84, 37.79], [5.44, 6.33, 37.77], [-0.67, 11.21, 37.37], [2.12, 10.58, 35.22], [2.37, 6.97, 34.91], [6.19, 5.32, 34.96], [-0.62, 11.14, 34.31], [3.43, 8.84, 32.94], [3.02, 6.04, 32.31], [-9.16, 6.55, 32.34], [0.69, 9.39, 32.04], [3.47, 8.73, 29.86], [2.48, 5.07, 28.83], [1.19, 12.12, 29.5], [0.79, 9.36, 28.86], [4.71, 7.13, 27.76], [4.62, 4.41, 27.06], [1.91, 11.31, 26.94], [2.11, 7.78, 26.4], [-2.37, 10.19, 40.6], [-2.26, 6.66, 40.32], [1.87, 4.7, 40.6], [1.36, 2.05, 39.54], [-1.16, 8.51, 38.34], [-1.56, 5.69, 37.79], [2.24, 4.18, 37.77], [-3.87, 9.06, 37.37], [-1.08, 8.43, 35.22], [-0.83, 4.82, 34.91], [2.99, 3.17, 34.96], [-3.82, 8.99, 34.31], [0.23, 6.68, 32.94], [-0.18, 3.88, 32.31], [-2.76, 10.86, 32.34], [-2.51, 7.24, 32.04], [0.24, 6.73, 29.96], [0.59, 2.81, 29.77], [-2.03, 10.01, 29.45], [-2.44, 7.17, 28.91], [1.68, 4.94, 25.93], [1.09, 2.17, 26.55], [-1.3, 8.98, 26.9], [-1.14, 5.43, 26.91]], "relaxed_positions_A": [[-3.2, 10.08, 7.4], [-3.2, 8.11, 7.98], [4.8, 4.68, 7.99], [6.4, 6.08, 8.42], [4.8, 4.47, 10.0], [-4.8, 8.95, 10.58], [6.4, 5.76, 10.51], [-4.8, 6.96, 11.12], [6.4, 5.27, 12.58], [-3.2, 9.75, 13.17], [-4.8, 6.52, 13.17], [-3.2, 7.77, 13.76], [4.8, 6.06, 15.23], [4.8, 4.08, 15.82], [-3.2, 7.31, 15.82], [-4.8, 8.56, 16.41], [-6.4, 6.86, 17.89], [6.4, 4.88, 18.48], [-4.8, 8.11, 18.48], [-3.2, 9.36, 19.07], [-4.78, 7.67, 20.53], [4.8, 5.69, 21.13], [-3.2, 8.91, 21.15], [4.76, 3.71, 21.71], [-6.31, 8.43, 23.18], [-6.38, 6.43, 23.75], [4.8, 3.43, 23.73], [6.35, 4.56, 24.14], [-0.0, 10.08, 7.4], [-0.0, 8.11, 7.98], [-1.6, 11.14, 7.99], [0.0, 12.54, 8.42], [-1.6, 10.93, 10.0], [-1.6, 8.95, 10.58], [-0.0, 12.22, 10.51], [-1.6, 6.96, 11.12], [0.0, 11.73, 12.58], [0.0, 9.75, 13.17], [-1.6, 6.52, 13.17], [0.0, 7.77, 13.76], [8.0, 6.06, 15.23], [-1.6, 10.54, 15.82], [0.0, 7.31, 15.82], [-1.6, 8.56, 16.41], [-3.2, 6.86, 17.89], [0.0, 11.34, 18.48], [-1.6, 8.11, 18.48], [0.0, 9.36, 19.07], [-1.62, 7.67, 20.54], [7.99, 5.68, 21.12], [-0.0, 8.87, 21.15], [-1.59, 10.16, 21.69], [-3.24, 8.58, 23.25], [-3.19, 6.58, 23.66], [-1.6, 9.91, 23.73], [0.04, 10.91, 24.25], [3.2, 3.62, 7.4], [-6.4, 8.11, 7.98], [1.6, 4.68, 7.99], [3.2, 6.08, 8.42], [1.6, 4.47, 10.0], [1.6, 2.49, 10.58], [3.2, 5.76, 10.51], [-8.0, 6.96, 11.12], [3.2, 5.27, 12.58], [3.2, 3.29, 13.17], [-8.0, 6.52, 13.17], [-6.4, 7.77, 13.76], [1.6, 6.06, 15.23], [1.6, 4.08, 15.82], [-6.4, 7.31, 15.82], [1.6, 2.1, 16.41], [0.0, 0.4, 17.89], [3.2, 4.88, 18.48], [1.6, 1.65, 18.48], [3.2, 2.9, 19.07], [1.61, 1.17, 20.52], [1.6, 5.63, 21.12], [3.22, 2.4, 21.1], [1.6, 3.61, 21.69], [-0.12, 1.98, 23.12], [-0.03, -0.01, 23.79], [1.58, 2.95, 23.63], [2.94, 4.43, 24.37], [3.2, 10.08, 7.4], [3.2, 8.11, 7.98], [1.6, 11.14, 7.99], [-6.4, 6.08, 8.42], [1.6, 10.93, 10.0], [1.6, 8.95, 10.58], [-6.4, 5.76, 10.51], [1.6, 6.96, 11.12], [-6.4, 5.27, 12.58], [3.2, 9.75, 13.17], [1.6, 6.52, 13.17], [3.2, 7.77, 13.76], [-8.0, 6.06, 15.23], [1.6, 10.54, 15.82], [3.2, 7.31, 15.82], [1.6, 8.56, 16.41], [0.0, 6.86, 17.89], [-6.4, 4.88, 18.48], [1.6, 8.11, 18.48], [3.2, 9.36, 19.07], [1.6, 7.63, 20.54], [-8.0, 5.65, 21.14], [3.2, 8.87, 21.14], [1.6, 10.11, 21.71], [-0.05, 8.47, 23.21], [0.02, 6.46, 23.68], [1.6, 9.76, 23.74], [-6.43, 4.45, 24.29], [-3.2, 3.62, 7.4], [6.4, 8.11, 7.98], [-4.8, 4.68, 7.99], [-3.2, 6.08, 8.42], [-4.8, 4.47, 10.0], [4.8, 8.95, 10.58], [-3.2, 5.76, 10.51], [4.8, 6.96, 11.12], [-3.2, 5.27, 12.58], [-3.2, 3.29, 13.17], [4.8, 6.52, 13.17], [6.4, 7.77, 13.76], [-4.8, 6.06, 15.23], [-4.8, 4.08, 15.82], [6.4, 7.31, 15.82], [4.8, 8.56, 16.41], [3.2, 6.86, 17.89], [-3.2, 4.88, 18.48], [4.8, 8.11, 18.48], [-3.2, 2.9, 19.07], [4.82, 7.66, 20.53], [-4.8, 5.68, 21.1], [-3.2, 2.44, 21.14], [-4.81, 3.7, 21.66], [3.27, 8.47, 23.18], [3.18, 6.45, 23.66], [-4.78, 3.44, 23.72], [-3.15, 4.6, 24.01], [-0.0, 3.62, 7.4], [-0.0, 1.65, 7.98], [-1.6, 4.68, 7.99], [0.0, 6.08, 8.42], [-1.6, 4.47, 10.0], [-1.6, 2.49, 10.58], [-0.0, 5.76, 10.51], [8.0, 6.96, 11.12], [0.0, 5.27, 12.58], [0.0, 3.29, 13.17], [8.0, 6.52, 13.17], [0.0, 1.31, 13.76], [-1.6, 6.06, 15.23], [-1.6, 4.08, 15.82], [0.0, 0.85, 15.82], [-1.6, 2.1, 16.41], [6.4, 6.86, 17.89], [0.0, 4.88, 18.48], [-1.6, 1.65, 18.48], [0.0, 2.9, 19.07], [-1.62, 1.2, 20.52], [-1.6, 5.69, 21.1], [-0.02, 2.4, 21.09], [-1.56, 3.71, 21.67], [-3.16, 2.12, 23.22], [6.41, 6.57, 23.72], [-1.59, 3.44, 23.69], [0.29, 4.47, 24.35], [-5.57, 8.04, 40.76], [-5.46, 4.51, 40.47], [-1.33, 2.55, 40.75], [7.76, 6.36, 39.7], [-4.37, 6.36, 38.49], [-4.76, 3.53, 37.95], [-0.96, 2.03, 37.92], [-7.08, 6.91, 37.52], [-4.28, 6.28, 35.37], [5.57, 9.13, 35.07], [-0.21, 1.01, 35.11], [-7.02, 6.83, 34.47], [-2.97, 4.53, 33.1], [6.22, 8.19, 32.46], [-5.96, 8.71, 32.49], [-5.71, 5.09, 32.2], [-2.91, 4.46, 29.98], [6.95, 7.23, 29.72], [-5.25, 7.83, 29.5], [-5.6, 4.98, 29.01], [-1.55, 2.74, 27.83], [7.46, 6.74, 26.53], [-4.51, 6.85, 26.98], [-4.26, 3.3, 26.81], [0.83, 12.35, 40.76], [0.94, 8.81, 40.47], [5.07, 6.86, 40.75], [4.56, 4.2, 39.7], [2.03, 10.67, 38.49], [1.64, 7.84, 37.95], [5.44, 6.33, 37.92], [-0.68, 11.21, 37.52], [2.12, 10.59, 35.37], [2.37, 6.97, 35.07], [6.19, 5.32, 35.11], [-0.62, 11.14, 34.47], [3.43, 8.84, 33.1], [3.02, 6.04, 32.46], [-9.16, 6.55, 32.49], [0.69, 9.39, 32.2], [3.48, 8.69, 29.97], [2.17, 4.96, 28.86], [1.2, 12.09, 29.56], [0.79, 9.33, 28.99], [4.83, 7.2, 27.78], [4.57, 4.46, 27.13], [1.9, 11.25, 27.02], [2.14, 7.69, 26.61], [-2.37, 10.2, 40.76], [-2.26, 6.66, 40.47], [1.87, 4.71, 40.75], [1.36, 2.05, 39.7], [-1.17, 8.51, 38.49], [-1.56, 5.69, 37.95], [2.24, 4.18, 37.92], [-3.88, 9.06, 37.52], [-1.08, 8.43, 35.37], [-0.83, 4.82, 35.07], [2.99, 3.17, 35.11], [-3.82, 8.99, 34.47], [0.23, 6.69, 33.1], [-0.18, 3.88, 32.46], [-2.77, 10.86, 32.49], [-2.51, 7.24, 32.2], [0.19, 6.72, 30.1], [0.61, 2.81, 29.84], [-2.03, 9.98, 29.54], [-2.44, 7.16, 29.0], [1.64, 4.88, 25.92], [1.12, 2.12, 26.51], [-1.3, 8.99, 26.99], [-1.15, 5.41, 26.88]], "largest_force_eV_per_A": 0.078}, "notes_on_the_results": {"warnings": ["The joined cell has rearranged, moving an atom of Te in HfTe₃ by 1.8 Å, and another search could end elsewhere."]}, "run_times": ["structure search with the learned potential PET-MAD and D3 (240 atoms): 325 s on 16 vCPUs (AMD EPYC).", "r²SCAN+rVV10 potentials and edges of a bulk crystal in our DFT code (4 atoms): 5 s on 16 vCPUs (AMD EPYC).", "HSE06 band edges of a bulk crystal in our DFT code (4 atoms): 9 s on 16 vCPUs (AMD EPYC).", "r²SCAN+rVV10 relaxation of a slab in our DFT code, 5 runs (72 to 240 atoms): 136 to 3,622 s each on 16 vCPUs (Intel Xeon).", "r²SCAN+rVV10 single point of a slab in our DFT code, 2 runs (240 atoms): 550 to 706 s each on 60 vCPUs (Intel Xeon).", "r²SCAN+rVV10 single point of a slab in our DFT code, 3 runs (72 to 168 atoms): 183 to 669 s each on 16 vCPUs (Intel Xeon)."]}